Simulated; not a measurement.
{"formula": "LiCmCl4", "space_group": "I4_1/a", "property": "Bader charges", "method": {"name": "r²SCAN, with Bader's analysis of the density", "program": "our DFT code", "known_error": "In our tests on over 100 crystals, our DFT code's and VASP's mean charges of an element differed by 0.01 e in the median, and by about 0.3 e at most, in perchlorates, where our DFT code's match a calculation with all the electrons."}, "notes": ["A Bader charge is not an oxidation state: in a salt it's usually smaller, and in an alloy it also counts how the atoms share the space.", "Our own script averages the atoms' charges, and gives any maximum of the density on a bond between two like atoms of a non-metal or metalloid to those atoms.", "The values leave out spin–orbit coupling.", "The remaining notes are on the crystal's structure and ground state.", "Nearly all the compounds of Cm from which the hull is built are copies of like elements' compounds, so a missing competing phase is likelier than usual.", "The gap of a halide in r²SCAN is typically 25 to 35% too narrow, by our tests.", "With spin–orbit coupling a gap in r²SCAN is usually too narrow, so it needn't be nearer the real one than the gap without.", "r²SCAN can choose the wrong magnetic order, or give one to a crystal that really has none."], "caution": "The crystal's structure or ground state is in some doubt; see the notes after the results.", "values": {"mean_charges_e": {"Li": 0.91, "Cm": 2.11, "Cl": -0.75}, "mean_basin_volumes_Å3": {"Li": 3.8, "Cm": 18.6, "Cl": 29.7}}, "structure": {"origin_choice": 2, "cell": {"a": 6.513, "c": 13.341}, "sites": [["Li", "4a", 0, 0.25, 0.125], ["Cm", "4b", 0, 0.25, 0.625], ["Cl", "16f", 0.1684, 0.0307, 0.795]], "relaxed_in": "r²SCAN", "starting_structure": "a guess, made by putting other elements into another crystal's structure, with its cell estimated from like compounds, by learned potentials and a fit to DFT's volumes"}, "ground_state": {"method": "r²SCAN", "program": "our DFT code", "energy_above_hull_meV_per_atom": 5, "magnetic_order": "ferromagnetic", "kind_of_order_is_decided_in_this_method": false}, "notes_on_the_results": {"notes": ["The remaining notes are on the crystal's structure and ground state.", "The magnetic order is undecided, since the lowest states are too close to rank with confidence."]}, "run_times": {"this_property": ["Our DFT code, r²SCAN single point with Bader charges (12 atoms, 128 k-points, spin-polarised): 93 s on 4 vCPUs (Intel Xeon)."]}}